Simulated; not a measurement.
{"formula": "NiPS", "space_group": "Pmn2_1", "property": "orbital make-up of the electronic states", "method": {"name": "r²SCAN, with Löwdin's projections of the states", "program": "our DFT code", "known_error": "In our tests on 61 crystals, our DFT code and VASP agreed within 0.05 eV on a centre and 1 point on a share nine times in ten, but another choice of orbitals often changes a share by 10 to 60% of itself, and typically moves a centre by 0.1 eV, or by 0.3 for an early metal's d and 0.7 for a metal's p."}, "notes": ["Our DFT code projects the states on free atoms' orbitals, made orthogonal by Löwdin's method, and our own script averages over energy, so counts and shares are approximate.", "A shell's centre is the mean energy of the middle 80% of its filled states, over all its element's atoms, and its marks are the means around their 10% and 90% points. Its count includes its share of the bonds, so a formally empty shell has one too.", "Energies are from the Fermi level, and states are counted down to −12 eV, or −17 for P 3p and S 3p. A shell may have gaps between its marks, so its centre is a mean and needn't be a level. Weight in a distant band can pull a mark far out, and the centre too.", "Densities of states are of both spins, and are converged to about 5%, except beside narrow peaks and in dips. Those at the Fermi level are averaged over about 0.1 eV, so beside a steep edge they take in its tail.", "The rest of the states lies in shells that aren't named, such as most elements' outer s, or in no orbital, as between the atoms. Most metals' empty p shells aren't projected on, so their neighbours' counts and shares take in part of that weight."], "caution": "The crystal's structure or ground state is in some doubt; see the notes after the results.", "values": {"filled_shells": {"Ni 3d": {"electrons_per_atom": 8.7, "centre_eV": -3.1, "lower_mark_eV": -5.1, "upper_mark_eV": -1.7}, "P 3p": {"electrons_per_atom": 3.4, "centre_eV": -4.75, "lower_mark_eV": -9.5, "upper_mark_eV": -1.8}, "S 3p": {"electrons_per_atom": 4.5, "centre_eV": -4.97, "lower_mark_eV": -8.6, "upper_mark_eV": -1.8}}, "states_at_the_fermi_level_per_eV_per_atom": 0.49, "mean_states_per_eV_per_atom_in_ranges_from_the_fermi_level": {"−1.5 to 0 eV": 0.27, "−0.3 to 0 eV": 0.43, "0 to 0.3 eV": 0.53, "0 to 1.5 eV": 0.49}, "shares_at_the_fermi_level_percent": {"Ni 3d": 50, "P 3p": 22, "S 3p": 16, "the rest": 12}, "states_at_the_fermi_level_per_eV_per_atom_of_its_element": {"Ni 3d": 0.74, "P 3p": 0.32, "S 3p": 0.23}}, "structure": {"cell": {"a": 3.463, "b": 4.588, "c": 5.496}, "sites": [["Ni", "2a", 0, 0.238, 0], ["P", "2a", 0, 0.056, 0.384], ["S", "2a", 0, 0.4305, 0.6142]], "relaxed_in": "r²SCAN", "starting_structure": "a guess, made by putting other elements into a known structure and scaling its cell"}, "ground_state": {"method": "r²SCAN", "program": "our DFT code", "energy_above_hull_meV_per_atom": 31, "magnetic_order": "ferromagnetic", "kind_of_order_is_decided_in_this_method": false}, "notes_on_the_results": {"notes": ["Within 1.5 eV of the Fermi level the density of states, per eV and atom and averaged over about 0.1 eV, is highest (0.59) at +0.30 eV. Within 1.5 eV of the Fermi level it is lowest (0.13) at −1.20 eV.", "The remaining notes are on the crystal's structure and ground state.", "The crystal's relaxation began in space group P2_1 with 6 atoms in the primitive cell, and ended within 0.03 Å of the higher symmetry of space group Pmn2_1.", "The crystal lies 31 meV per atom above another structure of this formula, one built by analogy with a form of PdPS, in space group Pbcn.", "The magnetic order is undecided, since the lowest states are too close to rank with confidence. DFT often gives a metal weak moments that the real one lacks, so this one's may not be real."]}, "run_times": {"this_property": ["Our DFT code, r²SCAN single point with density of states (6 atoms, 560 k-points, 3,192-point k-mesh for the density of states, spin-polarised): 28 s on 16 vCPUs (AMD EPYC)."]}}